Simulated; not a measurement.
{"series": "Adsorption of Cl2 on TiN(111)", "what_changes": "how the surface is ended", "about": "These values are gathered from the members' own records, and the series may have further members that aren't given here. A pair of members is compared in the methods that have both. The methods disagree on it if two put it in opposite orders, each by more than any stated margin, and it's otherwise too close to tell if one is within that margin. Signs are counted likewise. A percentage is null where the mean size is within the margin. Agreement between methods doesn't show that they're right.", "quantities": [{"quantity": "adsorption energy, in eV", "methods_and_checks": ["Plane-wave PAW DFT, with one adsorbate in a periodic slab's cell. A learned potential proposed the poses, r²SCAN+rVV10 relaxed the best, and the other functionals took its lowest structure, which they relaxed again on metals and left as it was elsewhere, so another form may be lower in them. Each value is for the lowest structure found in which the adsorbate stays whole, counted from the clean slab and the free adsorbate, and is negative for binding. A member that reacted in every start, or in effect in its lowest structure, is missing. Reactions weren't searched for and no barrier was calculated, so a member with no remark on a lower product may be only metastable too. Members can also differ in their cell, as each one's coverage shows, and unlike surfaces in their slab's thickness and in how fully they're ended."], "members": [{"member": "TiN(111), with a full layer of O in the places of the next N", "note": "1.1 per nm²; no bond to the surface; the search also met a lower product of a reaction, at -3.56 eV in r²SCAN+rVV10; its class is unchecked against measurements", "r²SCAN+rVV10": -0.25, "rev-vdW-DF2": -0.2, "vdW-DF2": -0.23}, {"member": "TiN(111), with a full layer of O in the places of the next N, and H on one O in three", "note": "1.1 per nm²; no bond to the surface; the search also met a lower product of a reaction, at -3.96 eV in r²SCAN+rVV10; its class is unchecked against measurements", "r²SCAN+rVV10": -0.49, "rev-vdW-DF2": -0.46}], "agreement": {"margin": 0.05, "all methods": {"on_each_member's_sign": {"agree": 2, "disagree": 0}, "on_each_pair's_order": {"agree": 1, "disagree": 0}}, "rev-vdW-DF2 against r²SCAN+rVV10": {"on_each_member's_sign": {"agree": 2, "disagree": 0}, "on_each_pair's_order": {"agree": 1, "disagree": 0}, "mean_difference": 0.04, "mean_absolute_difference_as_percent_of_the_mean_size": 10.8, "mean_absolute_difference_in_changes_between_members_as_percent_of_their_mean_size": 8.3}}}]}